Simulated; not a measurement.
{"formula": "VMo4", "space_group": "R-3m", "property": "plasma frequency and Fermi velocity", "method": {"name": "r²SCAN", "program": "The DFT code and BoltzTraP2 26.3.1", "known_error": "In our tests on 28 metals, its plasma frequencies missed the measured ones by 13% in the median and were mostly too high, most of all in the magnets Fe and FeSn, at 1.7 and 2.6 times the measured."}, "notes": ["BoltzTraP2 interpolated the bands from 2000 irreducible k-points. The sums over the Fermi surface are at 300 K, without spin–orbit coupling. The plasma frequency is Drude's, unscreened. All electrons are taken to have one mean free path λ, which isn't calculated. Correlations that make electrons heavier are left out."], "structure": {"cell": {"a": 4.405, "c": 13.505}, "sites": [["V", "3a", 0, 0, 0], ["Mo", "6c", 0, 0, 0.2008], ["Mo", "6c", 0, 0, 0.3994]], "relaxed_in": "r²SCAN", "starting_structure": "a guess, made by putting other elements into another crystal's structure, and relaxing or resizing it with learned potentials"}, "values": {"plasma_frequency_eV": 7.02, "rms_fermi_velocity_1e5_m_per_s": 7.63, "resistivity_times_mean_free_path_1e-16_ohm_m2": 7.99, "lowest_plasma_frequency_eV": 6.94, "highest_plasma_frequency_eV": 7.06, "resistivity_times_mean_free_path_along_best_axis_1e-16_ohm_m2": 7.74, "resistivity_times_mean_free_path_along_worst_axis_1e-16_ohm_m2": 8.12}, "ground_state": {"method": "r²SCAN", "program": "dft", "energy_above_hull_meV_per_atom": 1, "magnetic_order": "none"}, "notes_on_the_results": {"notes": ["The plasma frequency is 7.06 eV in the ab plane and 6.94 along c, with a root mean square of 7.02. On their own k-mesh, these sums have 0.49 states per eV and atom at the Fermi level.", "The resistivity times λ is 8.12 × 10⁻¹⁶ Ω m² in the ab plane and 7.74 along c, with a harmonic mean of 7.99."]}, "run_times": {"this_property": ["r²SCAN single point with band energies, 5 runs (5 atoms, 675 k-points): from 9 s (bands at 146 k-points) to 16 s (bands at 320 k-points) on 4 vCPUs (AMD EPYC), summing to 67 s.", "r²SCAN single point with band energies, 2 runs (5 atoms, 675 k-points): 9 s (bands at 786 k-points) and 16 s (bands at 2,000 k-points) on 16 vCPUs (AMD EPYC).", "BoltzTraP2, band interpolation and Boltzmann transport, 4 runs (5 atoms, 5 bands): from 10 s (146 irreducible k-points) to 31 s (2,000 irreducible k-points) on 4 vCPUs (AMD EPYC), summing to 68 s.", "Together these used 16 vCPU-minutes."]}}